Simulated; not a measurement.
{"reaction": "Ru(CH3)2F3 + Al(CH3)3 → Ru(CH3)3F2 + Al(CH3)2F", "what": "Exchange of ligands in the gas: F on Ru changes places with CH3 on the Al of Al(CH3)3.", "about": "One reaction of two uncharged molecules in the gas. The first is a precursor for atomic layer or chemical vapour deposition, a fragment of one or the product of its earlier exchanges, and the other a co-reactant, etchant, by-product or radical that it may meet. Such reactions run where doses overlap, and are only analogues of those on a surface. The reaction was listed by rule, so the same pair may react faster in another way, and its molecules may never have been made. Each is taken as a monomer, though some, such as BH3 and many of Al's, dimerise. Formulas show which atoms are joined, and no multiple bonds.", "method": {"program": "PySCF 2.15.1, in Gaussian basis sets with density fitting. Elements beyond Kr have scalar-relativistic core potentials, and lighter ones no relativity.", "search": "The learned potential OrbMol-v2 searched each molecule's shapes, conformers and spins. It sought the path from random guesses with the bonds half made, and by drawing the free molecules together, and followed each saddle down on both sides. Isomers of one complex are taken to interconvert freely.", "structures": "The lowest few forms of each molecule and the lowest path's saddles were relaxed in ωB97X-D3(BJ), in def2-TZVP with def2-SVP on C and H. So were that path's intermediates, and the reactants' complex and the deepest one where the potential binds them by over 34 kJ/mol, in one whole spin. That functional also gave the harmonic vibrations (by finite differences), the dipoles, the Mayer bond orders and the Hirshfeld charges, whose free atoms are spherical, spin-restricted Hartree–Fock ones. A structure that is marked as repeated is ωB97X-V's instead, as are its vibrations.", "energies": "Single points on those structures in def2-TZVPD, with no counterpoise correction. ωB97M-V is the main method, and each molecule has the spin that is lowest in it. Open shells are unrestricted, and so is a singlet saddle, pair's complex or molecule with a partly filled d shell, where ωB97X-D3(BJ) finds that lower. Those states were tested for stability only in that functional, from which the others start. The d⁰ molecules of Cr, Ru and Os were tested too, unless a doubt says otherwise, but are taken as open shells only where all four functionals prefer that by 8 kJ/mol or more, since exact exchange favours it. Other singlet molecules are restricted and untested. r²SCAN has no exact exchange, and usually puts barriers too low. Spin–orbit coupling is left out, but for the levels of free O, OH and halogen atoms, which are from separate first-order PBE0 runs in our DFT code.", "CCSD(T)": "On restricted Hartree–Fock orbitals with a frozen core, in def2-TZVPP, plus MP2's change on going to def2-QZVPP. It isn't extrapolated to a complete basis. Transition metals' outer s and p shells, and the d shells of Ga to Br and In to I, are correlated in these valence bases with no counterpoise correction, which overbinds their saddles and complexes (by up to 26 kJ/mol, or 39%, in a few tests in MP2).", "thermal_terms": "Ideal gases at 1 bar, of rigid rotors with unscaled harmonic vibrations, each in one conformer. The entropy of modes under about 100 cm⁻¹ is damped by Grimme's formula. All the methods share these terms.", "rates": "Transition-state theory from the free reactants over each saddle, with Eckart's tunnelling. That is in series with their meeting, as hard spheres 5 Å across, and with the products' parting, by detailed balance with such a meeting (or for a single product, with its falling apart at kT/h). They're forward rates, in the limit of high pressure, with any complex in a steady state. An error of 10 kJ/mol changes one eightfold at 300 °C. The shared entropies' error can be tenfold too, and isn't in the spread."}, "known_errors": ["Against measurements on small molecules, ωB97M-V missed three of our five marks. Its reaction enthalpies are off by 7 kJ/mol on average (8%) in 27 cases with no transition metal, which passed, and by 20 (24%) in 14 with one, which missed. Its 16 rates of abstraction are off threefold on average, which passed. Its 12 other rates are off twentyfold, and their changes between like cases by 106%, which missed. The worst are its only two of transition metals: Ti(NMe2)4 with NH3 is ten million times too slow, for no known reason, and Fe(CO)4 with H2, which changes spin, 20,000 times too fast. Its 20 activation energies are off by 7 kJ/mol (42%), which missed. In that order CCSD(T), which lacks that Ti case, is off by 6%, 16%, elevenfold, eightfold and 21%. Four more cases have no calculated rate. Nearly all the rates are of silanes and germanes, and none is of Mo, W, Ru, Rh or Ir, nor of an exchange between centres, a silylation, an addition to an oxo or a transfer of O.", "In 47 random cases with a rate, most of them small, a separate search from other random starts gave one over ten times higher in 1 (2%), by 300,000 times, and over ten times lower in 2.", "DFT refines only the potential's lowest saddle for a stage, unless that fails. "], "molecules": {"Ru(CH3)2F3": {"spin": "quartet", "other_spins_over_it_kJ_mol": {"doublet": {"ωB97M-V": 24.4, "PW6B95-D3(BJ)": 21.7, "PBE0-D3(BJ)": 33.6, "r²SCAN-D4": 46.2}}, "reacting_bonds": ["Ru–F 1.90 Å, order 0.71"], "charges_e": ["Ru +0.81"], "dipole_D": 4.27, "symmetry_number": 2}, "Al(CH3)3": {"spin": "singlet", "reacting_bonds": ["Al–C 1.96 Å, order 1.05"], "dipole_D": 0.01, "symmetry_number": 6}, "Ru(CH3)3F2": {"spin": "doublet", "reacting_bonds": ["Ru–C 1.98 Å, order 1.09"], "charges_e": ["Ru +0.64"], "dipole_D": 0.56, "symmetry_number": 6}, "Al(CH3)2F": {"spin": "singlet", "reacting_bonds": ["Al–F 1.67 Å, order 1.06"], "charges_e": ["Al +0.65"], "dipole_D": 1.97, "symmetry_number": 2}}, "reaction_enthalpy_at_298_K_kJ_mol": {"ωB97M-V": -168.4, "PW6B95-D3(BJ)": -174.2, "PBE0-D3(BJ)": -157.5, "r²SCAN-D4": -139.4, "CCSD(T)": -173.9, "range": "34.8 kJ/mol, 21% of their mean size", "signs": "agree"}, "of_which_zero_point_kJ_mol": 2.7, "reaction_entropy_at_298_K_J_mol_K": -8.1, "ωB97M-V_reaction_free_energy_at_1_bar_kJ_mol": {"100 °C": -165.7, "200 °C": -165.2, "300 °C": -164.8, "400 °C": -164.4}, "paths": [{"whole_spin": "doublet", "tries": 152, "path": "The lowest found. A lower one may exist.", "stages": [{"repeated": "So it was repeated in ωB97X-V, which gave any structure and vibrations here. ", "saddle_between": "the reactants' complex and the products' complex, by descents in DFT", "imaginary_mode_cm-1": "69i", "enthalpy_over_the_free_reactants_at_298_K_kJ_mol": {"ωB97M-V": -135.3, "PW6B95-D3(BJ)": -131.7, "PBE0-D3(BJ)": -118.2, "r²SCAN-D4": -103.5, "range": "31.8 kJ/mol, 26% of their mean size", "signs": "agree"}, "of_which_zero_point_kJ_mol": -3.1, "entropy_at_298_K_J_mol_K": -150.7, "parting": ["Ru–F 2.36 Å, order 0.13", "Al–C 2.88 Å, order 0.15"], "forming": ["Ru–C 2.69 Å, order 0.23", "Al–F 1.70 Å, order 0.86"], "charge_on_the_first_reactants_atoms_e": -0.4, "spin_on_them": 1.84, "structure_Å": "Ru 0.00 0.00 0.00; C -0.78 0.51 -1.80; H -1.29 -0.39 -2.19; H -1.50 1.32 -1.63; H 0.02 0.83 -2.48; C 1.53 -1.01 -0.86; H 1.96 -1.72 -0.14; H 1.17 -1.57 -1.74; H 2.29 -0.28 -1.17; F -1.82 1.14 0.96; F -0.98 -1.57 0.24; F 0.95 1.60 0.14; Al -1.72 1.21 2.66; C -0.94 2.85 3.34; H -1.68 3.67 3.34; H -0.10 3.17 2.71; H -0.58 2.75 4.38; C 0.72 -0.32 2.57; H 1.62 -0.44 1.96; H 0.11 -1.21 2.79; H 0.71 0.54 3.25; C -2.61 -0.24 3.58; H -3.67 0.01 3.78; H -2.14 -0.47 4.55; H -2.61 -1.16 2.96"}]}, {"whole_spin": "quartet", "tries": 64, "path": "The lowest found, which DFT didn't confirm whole, so it has no rate. A lower one may exist.", "stages": [{"no_way_in": "The potential has a fall into the products' complex, but in ωB97X-D3(BJ) that starts 131 kJ/mol above the free reactants in their lowest states, so it says nothing of their barrier."}], "lowest_complexes_found": [{"what": "the products' complex", "enthalpy_over_the_free_reactants_at_298_K_kJ_mol": {"ωB97M-V": -232.6, "PW6B95-D3(BJ)": -229.0, "PBE0-D3(BJ)": -214.0, "r²SCAN-D4": -212.4, "range": "20.2 kJ/mol, 9% of their mean size", "signs": "agree"}, "entropy_at_298_K_J_mol_K": -186.2, "parting": ["Ru–F 2.23 Å, order 0.24", "Al–C 3.90 Å, order 0.00"], "forming": ["Ru–C 2.13 Å, order 0.87", "Al–F 1.77 Å, order 0.68"], "other_bonds_between_the_two": ["F–Al 1.86 Å, order 0.52"], "charge_on_the_first_reactants_atoms_e": -0.06, "spin_on_them": 2.61}, {"what": "the reactants' complex", "enthalpy_over_the_free_reactants_at_298_K_kJ_mol": {"ωB97M-V": -146.7, "PW6B95-D3(BJ)": -144.7, "PBE0-D3(BJ)": -129.8, "r²SCAN-D4": -113.4, "range": "33.3 kJ/mol, 25% of their mean size", "signs": "agree"}, "entropy_at_298_K_J_mol_K": -153.3, "parting": ["Ru–F 2.36 Å, order 0.14", "Al–C 1.96 Å, order 1.05"], "forming": ["Ru–C 2.90 Å, order 0.09", "Al–F 1.71 Å, order 0.84"], "charge_on_the_first_reactants_atoms_e": -0.37, "spin_on_them": 2.01}]}], "rates": {"whole_spin": "doublet", "°C": [100, 200, 300, 400], "log10_rate_constant_cm3_per_molecule_and_s": {"ωB97M-V": [-9.5, -9.5, -9.4, -9.4], "PW6B95-D3(BJ)": [-9.5, -9.5, -9.4, -9.4], "PBE0-D3(BJ)": [-9.5, -9.5, -9.4, -9.4], "r²SCAN-D4": [-9.5, -9.5, -9.4, -9.4], "range": [0.0, 0.0, 0.0, 0.0]}, "ωB97M-V_log10_chance_per_collision": [0.0, 0.0, 0.0, 0.0], "ωB97M-V_limited_at_300_°C_by": "the reactants' meeting, so this is only a ceiling, and the need to line up can make the real rate far lower", "ωB97M-V_tunnelling_factor_at_the_highest_saddle": [1.0, 1.0, 1.0, 1.0]}, "doubts": ["Some of these results are doubtful; see the notes after them."], "notes_on_the_results": {"doubts": ["The doublet saddle mixes spins (⟨S²⟩ is 1.78 in ωB97M-V, for 0.75), so one determinant describes it poorly, and nothing was projected out.", "The rate is the doublet path's, which the reactants in their lowest spins can reach only by a change of spin. That crossing wasn't calculated, and can make it far slower.", "Its highest saddle lies below the free reactants in electronic energy, where transition-state theory overstates the rate. No barrier was sought on the way into the complex before it."]}, "run_times": ["search over shapes, conformers and spins, with the learned potential OrbMol-v2, 4 runs (10 to 15 atoms): 19 to 33 s each on 4 vCPUs (AMD EPYC, Intel Xeon).", "ωB97X-D3(BJ) relaxations and vibrations, and single points in four functionals, in PySCF, 2 runs (12 to 15 atoms): 1,423 to 1,847 s each on 8 vCPUs (AMD EPYC).", "ωB97X-D3(BJ) relaxations and vibrations, and single points in four functionals, in PySCF, 2 runs (10 to 13 atoms): 127 to 320 s each on 4 vCPUs (AMD EPYC).", "search for a reaction's path, with the learned potential OrbMol-v2, 3 runs (25 atoms): 677 to 1,142 s each on 16 vCPUs (AMD EPYC).", "ωB97X-D3(BJ) saddle search and vibrations, and single points in four functionals, in PySCF (25 atoms): 23,820 s on 16 vCPUs (AMD EPYC).", "ωB97X-V saddle search and vibrations, and single points in four functionals, in PySCF (25 atoms): 18,495 s on 32 vCPUs (Intel Xeon).", "ωB97X-D3(BJ) single points along a path, in PySCF (25 atoms): 2,683 s on 16 vCPUs (AMD EPYC).", "ωB97X-D3(BJ) relaxation of a complex, its vibrations, and single points in four functionals, in PySCF, 2 runs (25 atoms): 4,233 to 4,390 s each on 16 vCPUs (AMD EPYC, Intel Xeon).", "CCSD(T) in a triple-zeta basis, and MP2 in that and a quadruple-zeta one, in PySCF, 2 runs (12 to 15 atoms): 4,672 to 20,353 s each on 32 vCPUs (AMD EPYC, Intel Xeon).", "CCSD(T) in a triple-zeta basis, and MP2 in that and a quadruple-zeta one, in PySCF, 2 runs (10 to 13 atoms): 176 to 398 s each on 8 vCPUs (AMD EPYC)."]}